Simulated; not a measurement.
{"series": "Thermal ALD from [RhCl(CO)2]2 and O3", "what_changes": "the film or its face", "about": "These values are gathered from the members' own records, and the series may have further members that aren't given here. A pair of members is compared in the methods that have both. The methods disagree on it if two put it in opposite orders, each by more than any stated margin, and it's otherwise too close to tell if one is within that margin. Signs are counted likewise. A percentage is null where the mean size is within the margin. Agreement between methods doesn't show that they're right.", "quantities": [{"quantity": "the lowest temperature at which the film grows, limited or not, in K", "methods_and_checks": ["Our own mean-field simulations of thermal ALD on one face of the film, every 25 °C from 50 to 650 °C, with rate constants from plane-wave DFT: rev-vdW-DF2's structures and vibrations, and each functional's single points. The model has only the film's own surface and buries free carbon only where a quantity says so, so it can miss the decomposition that ends a real window. It assumes that by-products never return, so that an uphill cycle can run, that a dose of Si or B limits itself, and that just one layer of a compound film can react in a cycle, and mixes freely. It also assumes that H and a co-reactant's own species don't crowd the precursor's, though in DFT's layers they do. Many windows rest on that, so a note gives rev-vdW-DF2's value with shared crowding where it differs. Each cycle has its own list of steps, whose choice can change a carbon-bearing precursor's growth hundreds of times, and decide whether there is any. A full layer can jam, since a step's products need their whole size in it, which can give a false lack of growth. Growth can be very sensitive to those sizes: making one residue 7% smaller cut one cycle's a hundredfold, and giving fragments that differ only in H their own sizes, in place of one, moved some onsets by over 200 K, in several functionals alike. Growth counts as the film's where it's near its composition, the precursor doesn't go on depositing with its residues, and no one foreign solid stays favoured, with over one atom a nm² of its foreign elements on the face, through all the doses (in unlimited growth, the precursor's) of the last cycle, or of most of the last ones where they swing. One usually is after some dose, so a real film may be impure. Growth doesn't count as self-limited where a longer dose of the precursor, or of a co-reactant with Al or Zn, was found to raise the deposit steeply, to several layers. All four functionals put every checked deposition from a halide, a carbonyl or RuO4 too far uphill, by about half of its enthalpy's mean size, so a lack of growth, or etching, may be false even where they agree. This model missed our pass mark against published processes (70% of each outcome right, and temperatures within 50 K, better than guessing their median and 75% in order). So did an earlier version, whose cases guided its changes. It ran at its own doses, on flat faces, and is fitted to no case, but wasn't built blind to any. Growth counted, self-limited or not, at any temperature that the paper tried, unless one foreign solid stayed favoured. The figures are rev-vdW-DF2's. Its new cases are too few for a pass. Of 6 processes that grew the metal, it grew it in 3, but all of those are just old cases with one more dose. In 6 that grew an oxide or a nitride, it grew no metal, but nothing else either. For 7 precursors, its temperatures of decomposition were a mean 219 K from the published ones (42% of the absolute temperature; +162 K with its sign), or 120 K (23%; +40 K) if their carbon can become graphite, against 85 K for guessing their median. Many of the published ones are only upper bounds, and one is disputed. On the old cases, which are no test of the changes, it grew the metal in 19 of the 24 that did (RPBE in 4, and rev-vdW-DF2 in 2 if every adsorbate crowds every other), and wrongly in 3 of the 11 that didn't. It was off by 78 K (16%; +58 K) in 18 lowest reported temperatures of growth, against 47 K for guessing, and by 267 K (50%; +255 K) in 8 of decomposition, or 126 K (24%; +37 K) with graphite, against 86 K. Temperatures outside 50 to 650 °C count as those ends, and without graphite 9 of the 15 precursors didn't decompose below 650 °C. Most of the processes that grew the metal burn the ligands of Ru, Rh or Ir, and none confirms the model's growth from a chloride, or of a silicide or an aluminide. The model also missed our pass mark on published processes for Co, Cu, Ni, Pt, W and four nitrides, with no silicide or aluminide among them. They were listed beforehand, but the model was then changed after runs on closely related cycles, and a few weren't calculated. In rev-vdW-DF2 it grew the metal in 13 of 15 that did (7 if every adsorbate crowds every other, and 4 in RPBE), though two of those were only a Cu precursor's own decomposition. The count stayed at 13 until more of nitrogen's steps were added, which made it 14, but that came after these results had been seen, so the gain is no test. It grew the metal in just 2 of 12 more that had been set aside as poorer tests. It grew a conducting nitride in 2 of 10 that did, and only from 450 °C. Of 28 that gave an oxide, another nitride or nothing, it wrongly grew the conductor in 11 (4 with that crowding), and nothing in 14. With O₂ or O₃ as the only co-reactant, all 12 processes of Co, Cu, Ni and W really gave oxides, but it gave the metal in 7. It was off by a mean 122 K (23% of the absolute temperature; +89 K with its sign) in 11 lowest reported temperatures of growth, most of all on the nitrides, against 79 K for guessing their median. In 11 temperatures of decomposition, many only bounds and none on Cu or Ni, it was off by 264 K (51%; +264 K), or 135 K (26%; +84 K) with graphite, against 66 K. Those figures count as 650 °C the 2 that didn't grow below that, and the 7 that didn't decompose (1 with graphite)."], "members": [{"member": "Rh(100)", "note": "At 200 °C rev-vdW-DF2 favours solid RhO2 after O3, by 0.52 eV an atom. The model keeps such atoms on top, for another dose to remove, so a real film may be less pure, or that solid. The precursor's carbon has no sink in the model's main runs, so any that stays shuts the face, and limits the growth by assumption. A lack of deposition by the precursor alone, or a window's upper end, is therefore no sign that it's stable. In the other limit, if its carbon can also become graphite with no barrier, which may be too easy, the precursor alone first goes on depositing at 200 °C in rev-vdW-DF2. RhCl3 (which is assumed to be as volatile as RhI3) or RhO2 leaves as fast as its vapour pressure in the model allows at 475 to 575 °C in rev-vdW-DF2; 550 to 650 °C in r²SCAN+rVV10; 525 to 650 °C in optB88-vdW; 350 to 450 °C in RPBE. That rate is an upper bound, and the pressure can be several powers of ten off, so any etching, onset or end of growth there is unsure. Near or below the simulated amounts of O*, DFT's layers rebuild the face or react, so their saturation is unsure, and a real face may go on reacting.", "rev-vdW-DF2": 448.0, "r²SCAN+rVV10": 473.0, "optB88-vdW": 473.0, "RPBE": 423.0}, {"member": "Rh(111)", "note": "At 250 °C rev-vdW-DF2 favours solid RhO2 after O3, by 1.28 eV an atom. The model keeps such atoms on top, for another dose to remove, so a real film may be less pure, or that solid. The precursor's carbon has no sink in the model's main runs, so any that stays shuts the face, and limits the growth by assumption. A lack of deposition by the precursor alone, or a window's upper end, is therefore no sign that it's stable. In the other limit, if its carbon can also become graphite with no barrier, which may be too easy, the precursor alone first goes on depositing at 250 °C in rev-vdW-DF2. RhCl3 (which is assumed to be as volatile as RhI3) or RhO2 leaves as fast as its vapour pressure in the model allows at 475 to 650 °C in rev-vdW-DF2; 550 to 650 °C in r²SCAN+rVV10; 525 to 650 °C in optB88-vdW; 350 °C in RPBE. That rate is an upper bound, and the pressure can be several powers of ten off, so any etching, onset or end of growth there is unsure. At 225 to 250 °C in rev-vdW-DF2; 275 to 300 °C in r²SCAN+rVV10; 225 to 250 °C in optB88-vdW the face grows under a layer of RhCl3*, whose volatility is assumed and whose size is rough, so that growth may be false.", "rev-vdW-DF2": 498.0, "r²SCAN+rVV10": 523.0, "optB88-vdW": 473.0, "RPBE": 648.0}, {"member": "Rh(211)", "note": "The cycles already deposit from 498 K in optB88-vdW (solid RhO2), and only the favouring of that solid keeps this from counting. How much of it would form wasn't calculated. At 200 °C rev-vdW-DF2 favours solid RhO2 after O3, by 1.16 eV an atom. The model keeps such atoms on top, for another dose to remove, so a real film may be less pure, or that solid. In the model all sites are alike, and each fragment and top has the best place that was found, so on this face every site can act as the step's edge, and the terraces have no paths of their own. The precursor's carbon has no sink in the model's main runs, so any that stays shuts the face, and limits the growth by assumption. A lack of deposition by the precursor alone, or a window's upper end, is therefore no sign that it's stable. In the other limit, if its carbon can also become graphite with no barrier, which may be too easy, the precursor alone first goes on depositing at 175 °C in rev-vdW-DF2. RhCl3 (which is assumed to be as volatile as RhI3) or RhO2 leaves as fast as its vapour pressure in the model allows at 475 to 575 °C in rev-vdW-DF2; 550 to 650 °C in r²SCAN+rVV10; 525 to 650 °C in optB88-vdW; 375 to 650 °C in RPBE. That rate is an upper bound, and the pressure can be several powers of ten off, so any etching, onset or end of growth there is unsure. At 200 °C in rev-vdW-DF2; 200 to 225 °C in r²SCAN+rVV10 the face grows under a layer of RhCl3*, whose volatility is assumed and whose size is rough, so that growth may be false. In rev-vdW-DF2 at 225 and 325 to 650 °C the cycles leave over 1.5 units of adsorbed oxide on each nm². It's crowded by its footprint, a rough rule on which the growth can depend strongly. Near or below the simulated amounts of O*, DFT's layers rebuild the face or react, so their saturation is unsure, and a real face may go on reacting.", "rev-vdW-DF2": 473.0, "r²SCAN+rVV10": 473.0, "optB88-vdW": 598.0, "RPBE": 598.0}], "agreement": {"all methods but RPBE": {"on_each_member's_sign": {"agree": 3, "disagree": 0}, "on_each_pair's_order": {"agree": 0, "disagree": 1, "too_close_to_tell": 2}}, "all methods": {"on_each_member's_sign": {"agree": 3, "disagree": 0}, "on_each_pair's_order": {"agree": 0, "disagree": 1, "too_close_to_tell": 2}}, "r²SCAN+rVV10 against rev-vdW-DF2": {"on_each_member's_sign": {"agree": 3, "disagree": 0}, "on_each_pair's_order": {"agree": 1, "disagree": 0, "too_close_to_tell": 2}, "mean_difference": 16.7, "mean_absolute_difference_as_percent_of_the_mean_size": 3.5}, "optB88-vdW against rev-vdW-DF2": {"on_each_member's_sign": {"agree": 3, "disagree": 0}, "on_each_pair's_order": {"agree": 0, "disagree": 0, "too_close_to_tell": 3}, "mean_difference": 41.7, "mean_absolute_difference_as_percent_of_the_mean_size": 12.3, "mean_absolute_difference_in_changes_between_members_as_percent_of_their_mean_size": 300.0}, "RPBE against rev-vdW-DF2": {"on_each_member's_sign": {"agree": 3, "disagree": 0}, "on_each_pair's_order": {"agree": 1, "disagree": 0, "too_close_to_tell": 2}, "mean_difference": 83.3, "mean_absolute_difference_as_percent_of_the_mean_size": 21.1, "mean_absolute_difference_in_changes_between_members_as_percent_of_their_mean_size": 350.0}}}, {"quantity": "the lowest temperature at which the precursor by itself goes on depositing its metal, or a carbide, nitride, oxide or phosphide of it, in K", "methods_and_checks": ["Our own mean-field simulations of thermal ALD on one face of the film, every 25 °C from 50 to 650 °C, with rate constants from plane-wave DFT: rev-vdW-DF2's structures and vibrations, and each functional's single points. The model has only the film's own surface and buries free carbon only where a quantity says so, so it can miss the decomposition that ends a real window. It assumes that by-products never return, so that an uphill cycle can run, that a dose of Si or B limits itself, and that just one layer of a compound film can react in a cycle, and mixes freely. It also assumes that H and a co-reactant's own species don't crowd the precursor's, though in DFT's layers they do. Many windows rest on that, so a note gives rev-vdW-DF2's value with shared crowding where it differs. Each cycle has its own list of steps, whose choice can change a carbon-bearing precursor's growth hundreds of times, and decide whether there is any. A full layer can jam, since a step's products need their whole size in it, which can give a false lack of growth. Growth can be very sensitive to those sizes: making one residue 7% smaller cut one cycle's a hundredfold, and giving fragments that differ only in H their own sizes, in place of one, moved some onsets by over 200 K, in several functionals alike. Growth counts as the film's where it's near its composition, the precursor doesn't go on depositing with its residues, and no one foreign solid stays favoured, with over one atom a nm² of its foreign elements on the face, through all the doses (in unlimited growth, the precursor's) of the last cycle, or of most of the last ones where they swing. One usually is after some dose, so a real film may be impure. Growth doesn't count as self-limited where a longer dose of the precursor, or of a co-reactant with Al or Zn, was found to raise the deposit steeply, to several layers. All four functionals put every checked deposition from a halide, a carbonyl or RuO4 too far uphill, by about half of its enthalpy's mean size, so a lack of growth, or etching, may be false even where they agree. This model missed our pass mark against published processes (70% of each outcome right, and temperatures within 50 K, better than guessing their median and 75% in order). So did an earlier version, whose cases guided its changes. It ran at its own doses, on flat faces, and is fitted to no case, but wasn't built blind to any. Growth counted, self-limited or not, at any temperature that the paper tried, unless one foreign solid stayed favoured. The figures are rev-vdW-DF2's. Its new cases are too few for a pass. Of 6 processes that grew the metal, it grew it in 3, but all of those are just old cases with one more dose. In 6 that grew an oxide or a nitride, it grew no metal, but nothing else either. For 7 precursors, its temperatures of decomposition were a mean 219 K from the published ones (42% of the absolute temperature; +162 K with its sign), or 120 K (23%; +40 K) if their carbon can become graphite, against 85 K for guessing their median. Many of the published ones are only upper bounds, and one is disputed. On the old cases, which are no test of the changes, it grew the metal in 19 of the 24 that did (RPBE in 4, and rev-vdW-DF2 in 2 if every adsorbate crowds every other), and wrongly in 3 of the 11 that didn't. It was off by 78 K (16%; +58 K) in 18 lowest reported temperatures of growth, against 47 K for guessing, and by 267 K (50%; +255 K) in 8 of decomposition, or 126 K (24%; +37 K) with graphite, against 86 K. Temperatures outside 50 to 650 °C count as those ends, and without graphite 9 of the 15 precursors didn't decompose below 650 °C. Most of the processes that grew the metal burn the ligands of Ru, Rh or Ir, and none confirms the model's growth from a chloride, or of a silicide or an aluminide. The model also missed our pass mark on published processes for Co, Cu, Ni, Pt, W and four nitrides, with no silicide or aluminide among them. They were listed beforehand, but the model was then changed after runs on closely related cycles, and a few weren't calculated. In rev-vdW-DF2 it grew the metal in 13 of 15 that did (7 if every adsorbate crowds every other, and 4 in RPBE), though two of those were only a Cu precursor's own decomposition. The count stayed at 13 until more of nitrogen's steps were added, which made it 14, but that came after these results had been seen, so the gain is no test. It grew the metal in just 2 of 12 more that had been set aside as poorer tests. It grew a conducting nitride in 2 of 10 that did, and only from 450 °C. Of 28 that gave an oxide, another nitride or nothing, it wrongly grew the conductor in 11 (4 with that crowding), and nothing in 14. With O₂ or O₃ as the only co-reactant, all 12 processes of Co, Cu, Ni and W really gave oxides, but it gave the metal in 7. It was off by a mean 122 K (23% of the absolute temperature; +89 K with its sign) in 11 lowest reported temperatures of growth, most of all on the nitrides, against 79 K for guessing their median. In 11 temperatures of decomposition, many only bounds and none on Cu or Ni, it was off by 264 K (51%; +264 K), or 135 K (26%; +84 K) with graphite, against 66 K. Those figures count as 650 °C the 2 that didn't grow below that, and the 7 that didn't decompose (1 with graphite)."], "members": [{"member": "Rh(100)", "note": "The precursor's carbon has no sink in the model's main runs, so any that stays shuts the face, and limits the growth by assumption. A lack of deposition by the precursor alone, or a window's upper end, is therefore no sign that it's stable. In the other limit, if its carbon can also become graphite with no barrier, which may be too easy, the precursor alone first goes on depositing at 200 °C in rev-vdW-DF2. RhCl3 (which is assumed to be as volatile as RhI3) leaves as fast as its vapour pressure in the model allows at 475 to 575 °C in rev-vdW-DF2; 550 to 650 °C in r²SCAN+rVV10; 525 to 650 °C in optB88-vdW. That rate is an upper bound, and the pressure can be several powers of ten off, so any etching, onset or end of growth there is unsure. Near or below the simulated amounts of O*, DFT's layers rebuild the face or react, so their saturation is unsure, and a real face may go on reacting.", "rev-vdW-DF2": 473.0, "r²SCAN+rVV10": 548.0, "optB88-vdW": 473.0, "RPBE": 448.0}, {"member": "Rh(111)", "note": "The precursor's carbon has no sink in the model's main runs, so any that stays shuts the face, and limits the growth by assumption. A lack of deposition by the precursor alone, or a window's upper end, is therefore no sign that it's stable. In the other limit, if its carbon can also become graphite with no barrier, which may be too easy, the precursor alone first goes on depositing at 250 °C in rev-vdW-DF2. RhCl3 (which is assumed to be as volatile as RhI3) leaves as fast as its vapour pressure in the model allows at 475 to 650 °C in rev-vdW-DF2; 550 to 650 °C in r²SCAN+rVV10; 525 to 650 °C in optB88-vdW. That rate is an upper bound, and the pressure can be several powers of ten off, so any etching, onset or end of growth there is unsure.", "rev-vdW-DF2": 523.0, "r²SCAN+rVV10": 573.0, "optB88-vdW": 523.0, "RPBE": 423.0}, {"member": "Rh(211)", "note": "In the model all sites are alike, and each fragment and top has the best place that was found, so on this face every site can act as the step's edge, and the terraces have no paths of their own. The precursor's carbon has no sink in the model's main runs, so any that stays shuts the face, and limits the growth by assumption. A lack of deposition by the precursor alone, or a window's upper end, is therefore no sign that it's stable. In the other limit, if its carbon can also become graphite with no barrier, which may be too easy, the precursor alone first goes on depositing at 175 °C in rev-vdW-DF2. RhCl3 (which is assumed to be as volatile as RhI3) leaves as fast as its vapour pressure in the model allows at 475 to 575 °C in rev-vdW-DF2; 550 to 650 °C in r²SCAN+rVV10; 525 to 650 °C in optB88-vdW. That rate is an upper bound, and the pressure can be several powers of ten off, so any etching, onset or end of growth there is unsure. Near or below the simulated amounts of O*, DFT's layers rebuild the face or react, so their saturation is unsure, and a real face may go on reacting.", "rev-vdW-DF2": 448.0, "r²SCAN+rVV10": 498.0, "optB88-vdW": 473.0, "RPBE": 423.0}], "agreement": {"all methods but RPBE": {"on_each_member's_sign": {"agree": 3, "disagree": 0}, "on_each_pair's_order": {"agree": 1, "disagree": 0, "too_close_to_tell": 2}}, "all methods": {"on_each_member's_sign": {"agree": 3, "disagree": 0}, "on_each_pair's_order": {"agree": 0, "disagree": 0, "too_close_to_tell": 3}}, "r²SCAN+rVV10 against rev-vdW-DF2": {"on_each_member's_sign": {"agree": 3, "disagree": 0}, "on_each_pair's_order": {"agree": 1, "disagree": 0, "too_close_to_tell": 2}, "mean_difference": 58.3, "mean_absolute_difference_as_percent_of_the_mean_size": 12.1, "mean_absolute_difference_in_changes_between_members_as_percent_of_their_mean_size": 33.3}, "optB88-vdW against rev-vdW-DF2": {"on_each_member's_sign": {"agree": 3, "disagree": 0}, "on_each_pair's_order": {"agree": 2, "disagree": 0, "too_close_to_tell": 1}, "mean_difference": 8.33, "mean_absolute_difference_as_percent_of_the_mean_size": 1.7, "mean_absolute_difference_in_changes_between_members_as_percent_of_their_mean_size": 33.3}, "RPBE against rev-vdW-DF2": {"on_each_member's_sign": {"agree": 3, "disagree": 0}, "on_each_pair's_order": {"agree": 0, "disagree": 0, "too_close_to_tell": 3}, "mean_absolute_difference_as_percent_of_the_mean_size": 10.4}}}, {"quantity": "the lowest temperature at which the precursor by itself goes on depositing if its carbon can also become graphite with no barrier, in K", "methods_and_checks": ["Our own mean-field simulations of thermal ALD on one face of the film, every 25 °C from 50 to 650 °C, with rate constants from plane-wave DFT: rev-vdW-DF2's structures and vibrations, and each functional's single points. The model has only the film's own surface and buries free carbon only where a quantity says so, so it can miss the decomposition that ends a real window. It assumes that by-products never return, so that an uphill cycle can run, that a dose of Si or B limits itself, and that just one layer of a compound film can react in a cycle, and mixes freely. It also assumes that H and a co-reactant's own species don't crowd the precursor's, though in DFT's layers they do. Many windows rest on that, so a note gives rev-vdW-DF2's value with shared crowding where it differs. Each cycle has its own list of steps, whose choice can change a carbon-bearing precursor's growth hundreds of times, and decide whether there is any. A full layer can jam, since a step's products need their whole size in it, which can give a false lack of growth. Growth can be very sensitive to those sizes: making one residue 7% smaller cut one cycle's a hundredfold, and giving fragments that differ only in H their own sizes, in place of one, moved some onsets by over 200 K, in several functionals alike. Growth counts as the film's where it's near its composition, the precursor doesn't go on depositing with its residues, and no one foreign solid stays favoured, with over one atom a nm² of its foreign elements on the face, through all the doses (in unlimited growth, the precursor's) of the last cycle, or of most of the last ones where they swing. One usually is after some dose, so a real film may be impure. Growth doesn't count as self-limited where a longer dose of the precursor, or of a co-reactant with Al or Zn, was found to raise the deposit steeply, to several layers. All four functionals put every checked deposition from a halide, a carbonyl or RuO4 too far uphill, by about half of its enthalpy's mean size, so a lack of growth, or etching, may be false even where they agree. This model missed our pass mark against published processes (70% of each outcome right, and temperatures within 50 K, better than guessing their median and 75% in order). So did an earlier version, whose cases guided its changes. It ran at its own doses, on flat faces, and is fitted to no case, but wasn't built blind to any. Growth counted, self-limited or not, at any temperature that the paper tried, unless one foreign solid stayed favoured. The figures are rev-vdW-DF2's. Its new cases are too few for a pass. Of 6 processes that grew the metal, it grew it in 3, but all of those are just old cases with one more dose. In 6 that grew an oxide or a nitride, it grew no metal, but nothing else either. For 7 precursors, its temperatures of decomposition were a mean 219 K from the published ones (42% of the absolute temperature; +162 K with its sign), or 120 K (23%; +40 K) if their carbon can become graphite, against 85 K for guessing their median. Many of the published ones are only upper bounds, and one is disputed. On the old cases, which are no test of the changes, it grew the metal in 19 of the 24 that did (RPBE in 4, and rev-vdW-DF2 in 2 if every adsorbate crowds every other), and wrongly in 3 of the 11 that didn't. It was off by 78 K (16%; +58 K) in 18 lowest reported temperatures of growth, against 47 K for guessing, and by 267 K (50%; +255 K) in 8 of decomposition, or 126 K (24%; +37 K) with graphite, against 86 K. Temperatures outside 50 to 650 °C count as those ends, and without graphite 9 of the 15 precursors didn't decompose below 650 °C. Most of the processes that grew the metal burn the ligands of Ru, Rh or Ir, and none confirms the model's growth from a chloride, or of a silicide or an aluminide. The model also missed our pass mark on published processes for Co, Cu, Ni, Pt, W and four nitrides, with no silicide or aluminide among them. They were listed beforehand, but the model was then changed after runs on closely related cycles, and a few weren't calculated. In rev-vdW-DF2 it grew the metal in 13 of 15 that did (7 if every adsorbate crowds every other, and 4 in RPBE), though two of those were only a Cu precursor's own decomposition. The count stayed at 13 until more of nitrogen's steps were added, which made it 14, but that came after these results had been seen, so the gain is no test. It grew the metal in just 2 of 12 more that had been set aside as poorer tests. It grew a conducting nitride in 2 of 10 that did, and only from 450 °C. Of 28 that gave an oxide, another nitride or nothing, it wrongly grew the conductor in 11 (4 with that crowding), and nothing in 14. With O₂ or O₃ as the only co-reactant, all 12 processes of Co, Cu, Ni and W really gave oxides, but it gave the metal in 7. It was off by a mean 122 K (23% of the absolute temperature; +89 K with its sign) in 11 lowest reported temperatures of growth, most of all on the nitrides, against 79 K for guessing their median. In 11 temperatures of decomposition, many only bounds and none on Cu or Ni, it was off by 264 K (51%; +264 K), or 135 K (26%; +84 K) with graphite, against 66 K. Those figures count as 650 °C the 2 that didn't grow below that, and the 7 that didn't decompose (1 with graphite)."], "members": [{"member": "Rh(100)", "note": "The precursor's carbon has no sink in the model's main runs, so any that stays shuts the face, and limits the growth by assumption. A lack of deposition by the precursor alone, or a window's upper end, is therefore no sign that it's stable. In the other limit, if its carbon can also become graphite with no barrier, which may be too easy, the precursor alone first goes on depositing at 200 °C in rev-vdW-DF2. RhCl3 (which is assumed to be as volatile as RhI3) leaves as fast as its vapour pressure in the model allows at 475 to 575 °C in rev-vdW-DF2; 550 to 650 °C in r²SCAN+rVV10; 525 to 650 °C in optB88-vdW. That rate is an upper bound, and the pressure can be several powers of ten off, so any etching, onset or end of growth there is unsure. Near or below the simulated amounts of O*, DFT's layers rebuild the face or react, so their saturation is unsure, and a real face may go on reacting.", "rev-vdW-DF2": 473.0, "r²SCAN+rVV10": 548.0, "optB88-vdW": 473.0, "RPBE": 448.0}, {"member": "Rh(111)", "note": "The precursor's carbon has no sink in the model's main runs, so any that stays shuts the face, and limits the growth by assumption. A lack of deposition by the precursor alone, or a window's upper end, is therefore no sign that it's stable. In the other limit, if its carbon can also become graphite with no barrier, which may be too easy, the precursor alone first goes on depositing at 250 °C in rev-vdW-DF2. RhCl3 (which is assumed to be as volatile as RhI3) leaves as fast as its vapour pressure in the model allows at 475 to 650 °C in rev-vdW-DF2; 550 to 650 °C in r²SCAN+rVV10; 525 to 650 °C in optB88-vdW. That rate is an upper bound, and the pressure can be several powers of ten off, so any etching, onset or end of growth there is unsure.", "rev-vdW-DF2": 523.0, "r²SCAN+rVV10": 573.0, "optB88-vdW": 523.0, "RPBE": 423.0}, {"member": "Rh(211)", "note": "In the model all sites are alike, and each fragment and top has the best place that was found, so on this face every site can act as the step's edge, and the terraces have no paths of their own. The precursor's carbon has no sink in the model's main runs, so any that stays shuts the face, and limits the growth by assumption. A lack of deposition by the precursor alone, or a window's upper end, is therefore no sign that it's stable. In the other limit, if its carbon can also become graphite with no barrier, which may be too easy, the precursor alone first goes on depositing at 175 °C in rev-vdW-DF2. RhCl3 (which is assumed to be as volatile as RhI3) leaves as fast as its vapour pressure in the model allows at 475 to 575 °C in rev-vdW-DF2; 550 to 650 °C in r²SCAN+rVV10; 525 to 650 °C in optB88-vdW. That rate is an upper bound, and the pressure can be several powers of ten off, so any etching, onset or end of growth there is unsure. Near or below the simulated amounts of O*, DFT's layers rebuild the face or react, so their saturation is unsure, and a real face may go on reacting.", "rev-vdW-DF2": 448.0, "r²SCAN+rVV10": 498.0, "optB88-vdW": 473.0, "RPBE": 423.0}], "agreement": {"all methods but RPBE": {"on_each_member's_sign": {"agree": 3, "disagree": 0}, "on_each_pair's_order": {"agree": 1, "disagree": 0, "too_close_to_tell": 2}}, "all methods": {"on_each_member's_sign": {"agree": 3, "disagree": 0}, "on_each_pair's_order": {"agree": 0, "disagree": 0, "too_close_to_tell": 3}}, "r²SCAN+rVV10 against rev-vdW-DF2": {"on_each_member's_sign": {"agree": 3, "disagree": 0}, "on_each_pair's_order": {"agree": 1, "disagree": 0, "too_close_to_tell": 2}, "mean_difference": 58.3, "mean_absolute_difference_as_percent_of_the_mean_size": 12.1, "mean_absolute_difference_in_changes_between_members_as_percent_of_their_mean_size": 33.3}, "optB88-vdW against rev-vdW-DF2": {"on_each_member's_sign": {"agree": 3, "disagree": 0}, "on_each_pair's_order": {"agree": 2, "disagree": 0, "too_close_to_tell": 1}, "mean_difference": 8.33, "mean_absolute_difference_as_percent_of_the_mean_size": 1.7, "mean_absolute_difference_in_changes_between_members_as_percent_of_their_mean_size": 33.3}, "RPBE against rev-vdW-DF2": {"on_each_member's_sign": {"agree": 3, "disagree": 0}, "on_each_pair's_order": {"agree": 0, "disagree": 0, "too_close_to_tell": 3}, "mean_absolute_difference_as_percent_of_the_mean_size": 10.4}}}, {"quantity": "the width of the film's window of self-limited growth up to 400 °C, in K (25 for each temperature in it)", "methods_and_checks": ["Our own mean-field simulations of thermal ALD on one face of the film, every 25 °C from 50 to 650 °C, with rate constants from plane-wave DFT: rev-vdW-DF2's structures and vibrations, and each functional's single points. The model has only the film's own surface and buries free carbon only where a quantity says so, so it can miss the decomposition that ends a real window. It assumes that by-products never return, so that an uphill cycle can run, that a dose of Si or B limits itself, and that just one layer of a compound film can react in a cycle, and mixes freely. It also assumes that H and a co-reactant's own species don't crowd the precursor's, though in DFT's layers they do. Many windows rest on that, so a note gives rev-vdW-DF2's value with shared crowding where it differs. Each cycle has its own list of steps, whose choice can change a carbon-bearing precursor's growth hundreds of times, and decide whether there is any. A full layer can jam, since a step's products need their whole size in it, which can give a false lack of growth. Growth can be very sensitive to those sizes: making one residue 7% smaller cut one cycle's a hundredfold, and giving fragments that differ only in H their own sizes, in place of one, moved some onsets by over 200 K, in several functionals alike. Growth counts as the film's where it's near its composition, the precursor doesn't go on depositing with its residues, and no one foreign solid stays favoured, with over one atom a nm² of its foreign elements on the face, through all the doses (in unlimited growth, the precursor's) of the last cycle, or of most of the last ones where they swing. One usually is after some dose, so a real film may be impure. Growth doesn't count as self-limited where a longer dose of the precursor, or of a co-reactant with Al or Zn, was found to raise the deposit steeply, to several layers. All four functionals put every checked deposition from a halide, a carbonyl or RuO4 too far uphill, by about half of its enthalpy's mean size, so a lack of growth, or etching, may be false even where they agree. This model missed our pass mark against published processes (70% of each outcome right, and temperatures within 50 K, better than guessing their median and 75% in order). So did an earlier version, whose cases guided its changes. It ran at its own doses, on flat faces, and is fitted to no case, but wasn't built blind to any. Growth counted, self-limited or not, at any temperature that the paper tried, unless one foreign solid stayed favoured. The figures are rev-vdW-DF2's. Its new cases are too few for a pass. Of 6 processes that grew the metal, it grew it in 3, but all of those are just old cases with one more dose. In 6 that grew an oxide or a nitride, it grew no metal, but nothing else either. For 7 precursors, its temperatures of decomposition were a mean 219 K from the published ones (42% of the absolute temperature; +162 K with its sign), or 120 K (23%; +40 K) if their carbon can become graphite, against 85 K for guessing their median. Many of the published ones are only upper bounds, and one is disputed. On the old cases, which are no test of the changes, it grew the metal in 19 of the 24 that did (RPBE in 4, and rev-vdW-DF2 in 2 if every adsorbate crowds every other), and wrongly in 3 of the 11 that didn't. It was off by 78 K (16%; +58 K) in 18 lowest reported temperatures of growth, against 47 K for guessing, and by 267 K (50%; +255 K) in 8 of decomposition, or 126 K (24%; +37 K) with graphite, against 86 K. Temperatures outside 50 to 650 °C count as those ends, and without graphite 9 of the 15 precursors didn't decompose below 650 °C. Most of the processes that grew the metal burn the ligands of Ru, Rh or Ir, and none confirms the model's growth from a chloride, or of a silicide or an aluminide. The model also missed our pass mark on published processes for Co, Cu, Ni, Pt, W and four nitrides, with no silicide or aluminide among them. They were listed beforehand, but the model was then changed after runs on closely related cycles, and a few weren't calculated. In rev-vdW-DF2 it grew the metal in 13 of 15 that did (7 if every adsorbate crowds every other, and 4 in RPBE), though two of those were only a Cu precursor's own decomposition. The count stayed at 13 until more of nitrogen's steps were added, which made it 14, but that came after these results had been seen, so the gain is no test. It grew the metal in just 2 of 12 more that had been set aside as poorer tests. It grew a conducting nitride in 2 of 10 that did, and only from 450 °C. Of 28 that gave an oxide, another nitride or nothing, it wrongly grew the conductor in 11 (4 with that crowding), and nothing in 14. With O₂ or O₃ as the only co-reactant, all 12 processes of Co, Cu, Ni and W really gave oxides, but it gave the metal in 7. It was off by a mean 122 K (23% of the absolute temperature; +89 K with its sign) in 11 lowest reported temperatures of growth, most of all on the nitrides, against 79 K for guessing their median. In 11 temperatures of decomposition, many only bounds and none on Cu or Ni, it was off by 264 K (51%; +264 K), or 135 K (26%; +84 K) with graphite, against 66 K. Those figures count as 650 °C the 2 that didn't grow below that, and the 7 that didn't decompose (1 with graphite)."], "members": [{"member": "Rh(100)", "note": "At 200 °C rev-vdW-DF2 favours solid RhO2 after O3, by 0.52 eV an atom. The model keeps such atoms on top, for another dose to remove, so a real film may be less pure, or that solid. The precursor's carbon has no sink in the model's main runs, so any that stays shuts the face, and limits the growth by assumption. A lack of deposition by the precursor alone, or a window's upper end, is therefore no sign that it's stable. In the other limit, if its carbon can also become graphite with no barrier, which may be too easy, the precursor alone first goes on depositing at 200 °C in rev-vdW-DF2. RhCl3 (which is assumed to be as volatile as RhI3) or RhO2 leaves as fast as its vapour pressure in the model allows at 475 to 575 °C in rev-vdW-DF2; 550 to 650 °C in r²SCAN+rVV10; 525 to 650 °C in optB88-vdW; 350 to 450 °C in RPBE. That rate is an upper bound, and the pressure can be several powers of ten off, so any etching, onset or end of growth there is unsure. Near or below the simulated amounts of O*, DFT's layers rebuild the face or react, so their saturation is unsure, and a real face may go on reacting."}, {"member": "Rh(111)", "note": "At 250 °C rev-vdW-DF2 favours solid RhO2 after O3, by 1.28 eV an atom. The model keeps such atoms on top, for another dose to remove, so a real film may be less pure, or that solid. The precursor's carbon has no sink in the model's main runs, so any that stays shuts the face, and limits the growth by assumption. A lack of deposition by the precursor alone, or a window's upper end, is therefore no sign that it's stable. In the other limit, if its carbon can also become graphite with no barrier, which may be too easy, the precursor alone first goes on depositing at 250 °C in rev-vdW-DF2. RhCl3 (which is assumed to be as volatile as RhI3) or RhO2 leaves as fast as its vapour pressure in the model allows at 475 to 650 °C in rev-vdW-DF2; 550 to 650 °C in r²SCAN+rVV10; 525 to 650 °C in optB88-vdW; 350 °C in RPBE. That rate is an upper bound, and the pressure can be several powers of ten off, so any etching, onset or end of growth there is unsure. At 225 to 250 °C in rev-vdW-DF2; 275 to 300 °C in r²SCAN+rVV10; 225 to 250 °C in optB88-vdW the face grows under a layer of RhCl3*, whose volatility is assumed and whose size is rough, so that growth may be false.", "RPBE": 0.0}, {"member": "Rh(211)", "note": "At 200 °C rev-vdW-DF2 favours solid RhO2 after O3, by 1.16 eV an atom. The model keeps such atoms on top, for another dose to remove, so a real film may be less pure, or that solid. In the model all sites are alike, and each fragment and top has the best place that was found, so on this face every site can act as the step's edge, and the terraces have no paths of their own. The precursor's carbon has no sink in the model's main runs, so any that stays shuts the face, and limits the growth by assumption. A lack of deposition by the precursor alone, or a window's upper end, is therefore no sign that it's stable. In the other limit, if its carbon can also become graphite with no barrier, which may be too easy, the precursor alone first goes on depositing at 175 °C in rev-vdW-DF2. RhCl3 (which is assumed to be as volatile as RhI3) or RhO2 leaves as fast as its vapour pressure in the model allows at 475 to 575 °C in rev-vdW-DF2; 550 to 650 °C in r²SCAN+rVV10; 525 to 650 °C in optB88-vdW; 375 to 650 °C in RPBE. That rate is an upper bound, and the pressure can be several powers of ten off, so any etching, onset or end of growth there is unsure. At 200 °C in rev-vdW-DF2; 200 to 225 °C in r²SCAN+rVV10 the face grows under a layer of RhCl3*, whose volatility is assumed and whose size is rough, so that growth may be false. In rev-vdW-DF2 at 225 and 325 to 650 °C the cycles leave over 1.5 units of adsorbed oxide on each nm². It's crowded by its footprint, a rough rule on which the growth can depend strongly. Near or below the simulated amounts of O*, DFT's layers rebuild the face or react, so their saturation is unsure, and a real face may go on reacting.", "optB88-vdW": 0.0, "RPBE": 0.0}]}]}